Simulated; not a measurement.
{"formula": "Y5Sn11", "space_group": "Immm", "property": "orbital make-up of the electronic states", "method": {"name": "r²SCAN, with Löwdin's projections of the states", "program": "our DFT code", "known_error": "In our tests on 61 crystals, our DFT code and VASP agreed within 0.05 eV on a centre and 1 point on a share nine times in ten, but another choice of orbitals often changes a share by 10 to 60% of itself, and typically moves a centre by 0.1 eV, or by 0.3 for an early metal's d and 0.7 for a metal's p."}, "notes": ["Our DFT code projects the states on free atoms' orbitals, made orthogonal by Löwdin's method, and our own script averages over energy, so counts and shares are approximate.", "A shell's centre is the mean energy of the middle 80% of its filled states, over all its element's atoms, and its marks are the means around their 10% and 90% points. Its count includes its share of the bonds, so a formally empty shell has one too.", "Energies are from the Fermi level, and states are counted down to −17 eV. A shell may have gaps between its marks, so its centre is a mean and needn't be a level. Weight in a distant band can pull a mark far out, and the centre too.", "Densities of states are of both spins, and are converged to about 5%, except beside narrow peaks and in dips. Those at the Fermi level are averaged over about 0.1 eV, so beside a steep edge they take in its tail.", "The rest of the states lies in shells that aren't named, such as most elements' outer s, or in no orbital, as between the atoms. Most metals' empty p shells aren't projected on, so their neighbours' counts and shares take in part of that weight.", "The d shell of Y is wide enough to take in part of the neighbours' states, so its weight in the filled states and at the Fermi level can be too high.", "These states are calculated without spin–orbit coupling, which would split Sn 5p."], "structure": {"cell": {"a": 4.359, "b": 4.421, "c": 43.426}, "sites": [["Y", "2a", 0, 0, 0], ["Y", "4i", 0, 0, 0.3843], ["Y", "4j", 0.5, 0, 0.3072], ["Sn", "2c", 0.5, 0.5, 0], ["Sn", "4i", 0, 0, 0.132], ["Sn", "4i", 0, 0, 0.2489], ["Sn", "4j", 0.5, 0, 0.0595], ["Sn", "4j", 0.5, 0, 0.1782], ["Sn", "4j", 0.5, 0, 0.4411]], "relaxed_in": "r²SCAN", "starting_structure": "a guess, made by putting other elements into another crystal's structure, and relaxing or resizing it with learned potentials"}, "values": {"filled_shells": {"Y 4d": {"electrons_per_atom": 2.3, "centre_eV": -2.23, "lower_mark_eV": -7.1, "upper_mark_eV": -0.4}, "Sn 5s": {"electrons_per_atom": 1.4, "centre_eV": -7.21, "lower_mark_eV": -9.7, "upper_mark_eV": -2.9}, "Sn 5p": {"electrons_per_atom": 2.6, "centre_eV": -2.75, "lower_mark_eV": -7.2, "upper_mark_eV": -0.8}}, "states_at_the_fermi_level_per_eV_per_atom": 0.4, "mean_states_per_eV_per_atom_in_ranges_from_the_fermi_level": {"−1.5 to 0 eV": 0.56, "−0.3 to 0 eV": 0.41, "0 to 0.3 eV": 0.36, "0 to 1.5 eV": 0.44}, "shares_at_the_fermi_level_percent": {"Sn 5p": 49, "Y 4d": 39, "Sn 5s": 9, "the rest": 3}, "states_at_the_fermi_level_per_eV_per_atom_of_its_element": {"Y 4d": 0.51, "Sn 5s": 0.051, "Sn 5p": 0.29}}, "ground_state": {"method": "r²SCAN", "program": "our DFT code", "energy_above_hull_meV_per_atom": 10, "magnetic_order": "none"}, "notes_on_the_results": {"notes": ["Within 1.5 eV of the Fermi level the density of states, per eV and atom and averaged over about 0.1 eV, is highest (0.79) at −1.45 eV. Within 1.5 eV of the Fermi level it is lowest (0.32) at +0.35 eV."]}, "run_times": {"this_property": ["Our DFT code, r²SCAN single point with density of states (16 atoms, 8×8×8 k-mesh, 15×15×15 k-mesh for the density of states): 2.7 min on 16 vCPUs (AMD EPYC)."]}}